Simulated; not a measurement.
{"series": "Wet etching by H₃O⁺ (hydrolysis), with 3 further water molecules: Si–OH, with H or SiH₃ on the centre", "what_changes": "the number of SiH₃ groups on the centre", "about": "These values are gathered from the members' own records, and the series may have further members that aren't given here. A pair of members is compared in the methods that have both. The methods disagree on it if two put it in opposite orders, each by more than any stated margin, and it's otherwise too close to tell if one is within that margin. Signs are counted likewise. A percentage is null where the mean size is within the margin. Agreement between methods doesn't show that they're right.", "quantities": [{"quantity": "the free-energy barrier at 25 °C, in kJ/mol, as the largest rise from the separate reactants, their complex or an intermediate", "methods_and_checks": ["Each cluster is a free molecule, whose name gives the bond that breaks after a dash, or as atoms 1 and 2 of its SMILES, and one step's rate isn't a film's etch rate. The functionals' values are def2-TZVPD single points by PySCF 2.15.1, in SMD water unless another continuum is named, on B3LYP-D4's structures, which a learned potential proposed, and with B3LYP-D4's vibrations. Any CCSD(T) is Psi4 1.11's DLPNO, with MP2's correction to the basis limit and ωB97M-V's solvation. The separate reactants are the cluster alone, and the etchant with its waters, each at 1 mol/L but for water, which is pure. Every method's barrier is along the path whose top is the lowest found by ωB97M-V, though it may start from a minimum beside that path, and every method's highest free energy is on that same path, which needn't be the lowest by the other methods. These calculations missed their check against measurements. ωB97M-V's barriers are 13 kJ/mol (17%) off on average for molecules in water, and order 49 of 53 clearly different pairs rightly, but its differences are about as far off as the measured ones are large. Against films' etch rates it's 27 kJ/mol (30%) off for Si, Ge and their compounds, and 44 (54%) too low for metals' oxides. It orders only 24 of 35 clear pairs of films rightly, and wrongly makes nitride faster than silica in dilute HF, and Ge slower than Si in H₂O₂.", "H₃O⁺ has to stay beside the bond, and one of its own few waters attacks, so its barrier is probably higher than in a bath. ", "Water's own path also runs in such a bath, so a barrier above water's doesn't mean that this etchant slows the step."], "members": [{"member": "SiH₃–OH", "note": "Associative.", "PBE0-D3(BJ)": 46.6, "r²SCAN-D4": 47.8, "LC-ωPBE-D3(BJ)": 49.0, "CCSD(T)": 48.4, "ωB97M-V in C-PCM": 41.3}, {"member": "SiH(SiH₃)₂–OH", "note": "Associative.", "PBE0-D3(BJ)": 56.0, "r²SCAN-D4": 55.6, "LC-ωPBE-D3(BJ)": 54.6, "CCSD(T)": 62.0, "ωB97M-V in C-PCM": 50.1}, {"member": "Si(SiH₃)₃–OH", "note": "Associative. Its record lists a doubt.", "PBE0-D3(BJ)": 79.9, "r²SCAN-D4": 81.0, "LC-ωPBE-D3(BJ)": 74.2, "CCSD(T)": 81.5, "ωB97M-V in C-PCM": 68.3}]}, {"quantity": "the path's highest free energy above the separate reactants at 25 °C, in kJ/mol", "methods_and_checks": ["Each cluster is a free molecule, whose name gives the bond that breaks after a dash, or as atoms 1 and 2 of its SMILES, and one step's rate isn't a film's etch rate. The functionals' values are def2-TZVPD single points by PySCF 2.15.1, in SMD water unless another continuum is named, on B3LYP-D4's structures, which a learned potential proposed, and with B3LYP-D4's vibrations. Any CCSD(T) is Psi4 1.11's DLPNO, with MP2's correction to the basis limit and ωB97M-V's solvation. The separate reactants are the cluster alone, and the etchant with its waters, each at 1 mol/L but for water, which is pure. Every method's barrier is along the path whose top is the lowest found by ωB97M-V, though it may start from a minimum beside that path, and every method's highest free energy is on that same path, which needn't be the lowest by the other methods. These calculations missed their check against measurements. ωB97M-V's barriers are 13 kJ/mol (17%) off on average for molecules in water, and order 49 of 53 clearly different pairs rightly, but its differences are about as far off as the measured ones are large. Against films' etch rates it's 27 kJ/mol (30%) off for Si, Ge and their compounds, and 44 (54%) too low for metals' oxides. It orders only 24 of 35 clear pairs of films rightly, and wrongly makes nitride faster than silica in dilute HF, and Ge slower than Si in H₂O₂.", "H₃O⁺ has to stay beside the bond, and one of its own few waters attacks, so its barrier is probably higher than in a bath. ", "Water's own path also runs in such a bath, so a barrier above water's doesn't mean that this etchant slows the step."], "members": [{"member": "SiH₃–OH", "PBE0-D3(BJ)": 46.6, "r²SCAN-D4": 47.8, "LC-ωPBE-D3(BJ)": 49.0, "CCSD(T)": 48.4, "ωB97M-V in C-PCM": 41.3}, {"member": "SiH(SiH₃)₂–OH", "PBE0-D3(BJ)": 56.0, "r²SCAN-D4": 55.6, "LC-ωPBE-D3(BJ)": 54.6, "CCSD(T)": 62.0, "ωB97M-V in C-PCM": 50.1}, {"member": "Si(SiH₃)₃–OH", "PBE0-D3(BJ)": 79.9, "r²SCAN-D4": 81.0, "LC-ωPBE-D3(BJ)": 74.2, "CCSD(T)": 81.5, "ωB97M-V in C-PCM": 68.3}]}]}